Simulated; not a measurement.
{"material": "F-43m ZnS(110) on Pa-3 MgSe₂(110)", "family": "junctions of semiconductors and insulators", "design": {"substrate": "MgSe2", "film": "ZnS", "fit": 1}, "method": "One abrupt interface between two stoichiometric slabs in vacuum, at 0 K, with the film strained to the substrate. Indices are on the axes of each space group's standard setting. Each crystal was relaxed beforehand in r²SCAN+rVV10 in VASP. The learned potential PET-MAD ranked its faces and endings, and with D3 chose the arrangement, and but for magnetic metals and some other magnets set the film's thinning and inner displacements and each slab's far face, which DFT holds as they are. r²SCAN+rVV10 in our DFT code (PAW, 480 eV, dipole correction) relaxed up to 6 Å on each side of the interface, and the same atoms of each slab alone, for up to three pairs of endings. The values are those of the pair with the highest work of separation less the cost of its two cuts, which is the potential's less what the bare slabs gain in DFT. Band edges are those of the unstrained bulk crystals in HSE06, plus any spin–orbit shift from r²SCAN in VASP, lined up by the atoms' potentials in each slab's middle, and followed to the interface along any field there.", "check_against_measurements": {"summary": "The valence offsets were compared with published measurements on 103 pairs, whatever face was measured, and the conduction offsets on 40, many of them derived from measured gaps. They were 0.91 and 0.93 eV off (root mean square). Half of the valence offsets were within 0.38 eV, but 19 missed by over 1 eV, and the worst by 3.9 eV. Sorted afterwards, those with a face that is said to be made neutral by a partly filled plane, or with a warning of a field, did no better than predicting no change, and those with a gap of over 6 eV were about 1.2 eV off. The work and the dipole are unchecked. About a fifth of the library was added after this comparison: most of its magnets, ordered alloys and semimetals, every crystal of over 24 atoms, and those with Pr, Nd or a noble gas.", "properties": {"valence offset": {"bar": "missed, with a mean error in a change of 0.92 eV, against a bar of 0.35 and 1.76 for predicting no change", "least_change_taken_as_resolved": "0.95 eV"}, "conduction offset": {"bar": "missed, with a mean error in a change of 0.70 eV, against a bar of 0.35 and 1.42 for predicting no change", "least_change_taken_as_resolved": "0.95 eV"}}}, "known_limit": "Our DFT code often warns that a k-mesh, which is shifted off Γ, lacks the crystal's symmetry. For 107 bulk crystals with that warning, the HSE06 gaps were within 0.1 eV of VASP's. Its effect on the slabs is untested.", "warnings": ["Nothing tests how far the two crystals would react in time, or whether this interface could be grown. Other faces, endings or oxygen contents can give very different values."], "substrate": {"formula": "MgSe2", "space_group": "Pa-3", "lattice_lengths_A": [6.441, 6.441, 6.441], "face": "(110)", "cells_in_the_ending": 1, "outer_planes_before_relaxing": "Se, Mg₂Se₂ at 1.0 Å, Se at 1.9 Å, Se at 2.3 Å", "on_the_relaxed_bare_face": "each element's outermost atom lies at a depth of 0.0 Å for Se and 1.3 Å for Mg", "hse06_gap_eV": 2.67, "r2scan_rvv10_gap_without_spin_orbit_coupling_eV": 2.09, "spin_orbit_coupling_included": true, "bare_ionisation_energy_eV": 6.1, "bare_electron_affinity_eV": 3.44}, "film": {"formula": "ZnS", "space_group": "F-43m", "lattice_lengths_A": [5.37, 5.37, 5.37], "face": "(110)", "cells_in_the_ending": 1, "outer_planes_before_relaxing": "ZnS, ZnS at 1.9 Å", "on_the_relaxed_bare_face": "each element's outermost atom lies at a depth of 0.0 Å for S and 0.6 Å for Zn", "note": "The lattice lengths are the unstrained crystal's, and the bare levels the strained film's.", "hse06_gap_eV": 3.4, "r2scan_rvv10_gap_without_spin_orbit_coupling_eV": 2.7, "spin_orbit_coupling_included": true, "bare_ionisation_energy_eV": 6.77, "bare_electron_affinity_eV": 3.37}, "fit": "3 cells of ZnS(110) on 1 of MgSe₂(110), with [1-1-2] along [001], in 58.7 Å² and 108 atoms; the film is strained by −2.1% and −2.1% in the plane and +1.7% along its normal", "values": {"valence_offset_eV": -0.51, "conduction_offset_eV": 0.23, "work_of_separation_J_per_m2": 0.62, "shortest_distance_across_A": 2.41, "interface_dipole_eV": 0.16, "alignment": "straddling (type I), with the lower conduction edge in MgSe₂ and the higher valence edge in MgSe₂"}, "standard_errors": {}, "definitions": {"valence_offset_eV": "The film's valence edge less the substrate's.", "conduction_offset_eV": "The film's conduction edge less the substrate's.", "work_of_separation_J_per_m2": "The energy to part the interface into two relaxed slabs, with the film still strained.", "shortest_distance_across_A": "The shortest distance between an atom of the substrate and one of the film.", "interface_dipole_eV": "How far joining raises the film's levels against the substrate's, from where a common vacuum level puts them."}, "search": ["the learned potential PET-MAD, with D3's dispersion, relaxed 32 placings, and has a work of separation of 0.64 J/m² for this one", "MgSe₂ ends, before relaxing and in one cell of its face, in Se, Mg₂Se₂ at 1.0 Å, Se at 1.9 Å, Se at 2.3 Å", "ZnS ends, before relaxing and in one cell of its face, in ZnS, ZnS at 1.9 Å"], "other_endings": [], "bonding": "shortest distance across 2.41 Å (Zn–Se, the film's atom first); contacts within 1.17 times their covalent radii and 0.7 Å of both atoms' shortest: Zn–Se 3.4 per nm² at 2.41–2.67 Å, S–Mg 3.4 per nm² at 2.57–2.72 Å", "structure": {"cell_A": [[6.441, 0.0, 0.0], [0.0, 9.109, 0.0], [0.0, 0.0, 50.4]], "symbols": "Se Mg Mg Se Se Se Se Mg Mg Se Se Se Se Mg Mg Se Se Se Se Mg Mg Se Se Se Se Mg Mg Se Se Se Se Mg Mg Se Se Se Se Mg Mg Se Se Se Se Mg Mg Se Se Se Zn S Zn S Zn S Zn S Zn S Zn S Zn S Zn S Zn S Zn S Zn S Zn S Zn S Zn S Zn S Zn S Zn S Zn S Zn S Zn S Zn S Zn S Zn S Zn S Zn S Zn S Zn S Zn S Zn S Zn S", "substrate_atoms": 48, "positions_from_the_learned_potential_A": [[5.46, 2.26, 6.68], [3.3, 6.92, 8.1], [3.25, 2.3, 8.02], [5.72, 5.9, 7.62], [0.79, 7.77, 7.68], [0.57, 2.33, 8.5], [3.97, 0.1, 9.09], [6.4, 4.6, 9.89], [0.11, 9.1, 9.93], [2.47, 5.49, 10.06], [3.92, 3.62, 10.13], [2.55, 9.11, 11.03], [5.77, 6.84, 11.29], [3.22, 2.28, 12.29], [3.22, 6.83, 12.29], [5.76, 1.31, 12.29], [0.69, 3.25, 12.29], [0.69, 6.83, 13.26], [3.91, 4.55, 13.59], [0.0, 0.0, 14.56], [0.0, 4.55, 14.56], [2.53, 0.97, 14.56], [3.91, 8.14, 14.56], [2.53, 4.55, 15.54], [5.76, 2.28, 15.87], [3.22, 6.83, 16.84], [3.22, 2.28, 16.84], [5.76, 5.86, 16.84], [0.69, 7.8, 16.84], [0.69, 2.28, 17.81], [3.91, 0.0, 18.15], [6.43, 4.57, 19.12], [0.01, 0.03, 19.12], [2.52, 5.54, 19.12], [3.89, 3.6, 19.11], [2.56, 0.01, 20.12], [5.73, 6.88, 20.36], [3.2, 2.29, 21.35], [3.27, 6.86, 21.42], [5.71, 1.3, 21.42], [0.61, 3.26, 21.47], [0.68, 6.68, 22.3], [3.74, 4.56, 22.72], [0.18, 8.91, 23.5], [6.18, 4.64, 23.66], [2.51, 0.93, 23.43], [4.05, 8.22, 23.84], [2.18, 5.06, 24.44], [2.43, 7.36, 43.14], [4.39, 8.26, 43.72], [5.33, 7.59, 41.73], [1.08, 8.33, 41.61], [2.13, 7.58, 39.68], [2.17, 5.28, 39.74], [5.34, 7.58, 37.78], [1.08, 8.32, 37.78], [2.12, 7.58, 35.85], [4.3, 8.32, 35.85], [5.34, 7.58, 33.92], [1.08, 8.32, 33.92], [2.12, 7.58, 31.99], [2.15, 5.29, 31.99], [5.31, 7.56, 30.04], [1.04, 8.31, 30.03], [1.97, 7.6, 28.0], [2.19, 5.31, 28.13], [5.12, 7.61, 26.18], [0.87, 8.36, 26.04], [4.58, 1.29, 43.14], [0.1, 2.19, 43.72], [1.04, 1.52, 41.73], [3.23, 2.25, 41.61], [4.28, 1.51, 39.68], [4.32, 8.31, 39.74], [1.05, 1.51, 37.78], [3.23, 2.25, 37.78], [4.27, 1.51, 35.85], [0.01, 2.25, 35.85], [1.05, 1.51, 33.92], [3.23, 2.25, 33.92], [4.27, 1.51, 31.99], [4.3, 8.32, 31.99], [1.09, 1.51, 30.1], [3.26, 2.27, 30.1], [4.38, 1.48, 28.23], [4.18, 8.29, 28.15], [1.49, 1.35, 26.62], [3.54, 2.14, 26.26], [0.29, 4.33, 43.14], [2.24, 5.22, 43.72], [3.19, 4.56, 41.73], [5.37, 5.29, 41.61], [6.43, 4.54, 39.68], [0.02, 2.24, 39.74], [3.2, 4.55, 37.78], [5.37, 5.29, 37.78], [6.42, 4.55, 35.85], [2.15, 5.29, 35.85], [3.2, 4.55, 33.92], [5.37, 5.29, 33.92], [6.42, 4.55, 31.99], [0.01, 2.25, 31.99], [3.21, 4.57, 30.07], [5.41, 5.26, 30.02], [0.02, 4.58, 28.04], [0.11, 2.28, 28.17], [3.39, 4.37, 26.4], [5.48, 5.3, 26.04]], "relaxed_positions_A": [[5.46, 2.26, 6.68], [3.3, 6.92, 8.1], [3.25, 2.3, 8.02], [5.72, 5.9, 7.62], [0.79, 7.77, 7.68], [0.57, 2.33, 8.5], [3.97, 0.1, 9.09], [6.4, 4.6, 9.89], [0.11, 9.1, 9.93], [2.47, 5.49, 10.06], [3.92, 3.62, 10.13], [2.55, 9.11, 11.03], [5.77, 6.84, 11.29], [3.22, 2.28, 12.29], [3.22, 6.83, 12.29], [5.76, 1.31, 12.29], [0.69, 3.25, 12.29], [0.69, 6.83, 13.26], [3.91, 4.55, 13.59], [0.0, 0.0, 14.56], [0.0, 4.55, 14.56], [2.53, 0.97, 14.56], [3.91, 8.14, 14.56], [2.53, 4.55, 15.54], [5.76, 2.28, 15.87], [3.22, 6.83, 16.84], [3.22, 2.28, 16.84], [5.76, 5.86, 16.84], [0.69, 7.8, 16.84], [0.69, 2.28, 17.81], [3.91, 0.0, 18.15], [6.43, 4.56, 19.13], [0.01, 0.02, 19.12], [2.52, 5.54, 19.13], [3.89, 3.6, 19.12], [2.55, 0.01, 20.11], [5.73, 6.87, 20.36], [3.19, 2.29, 21.34], [3.27, 6.85, 21.43], [5.72, 1.29, 21.43], [0.61, 3.25, 21.49], [0.66, 6.68, 22.3], [3.74, 4.55, 22.74], [0.18, 8.92, 23.5], [6.18, 4.64, 23.68], [2.51, 0.93, 23.45], [4.03, 8.22, 23.85], [2.18, 5.06, 24.46], [2.44, 7.36, 43.16], [4.4, 8.26, 43.74], [5.34, 7.59, 41.75], [1.08, 8.33, 41.63], [2.14, 7.58, 39.7], [2.18, 5.28, 39.76], [5.35, 7.58, 37.81], [1.09, 8.32, 37.8], [2.13, 7.58, 35.87], [4.31, 8.32, 35.87], [5.35, 7.58, 33.94], [1.09, 8.32, 33.94], [2.13, 7.58, 32.01], [2.16, 5.28, 32.01], [5.31, 7.56, 30.07], [1.05, 8.32, 30.05], [1.98, 7.59, 28.03], [2.2, 5.31, 28.16], [5.13, 7.62, 26.21], [0.89, 8.35, 26.05], [4.59, 1.29, 43.16], [0.1, 2.19, 43.74], [1.05, 1.52, 41.75], [3.23, 2.25, 41.63], [4.29, 1.51, 39.7], [4.32, 8.31, 39.76], [1.05, 1.51, 37.81], [3.23, 2.25, 37.8], [4.28, 1.51, 35.87], [0.01, 2.25, 35.87], [1.05, 1.51, 33.94], [3.23, 2.25, 33.94], [4.28, 1.51, 32.01], [4.31, 8.32, 32.01], [1.1, 1.51, 30.12], [3.27, 2.26, 30.11], [4.39, 1.49, 28.25], [4.19, 8.3, 28.17], [1.5, 1.34, 26.62], [3.54, 2.14, 26.28], [0.29, 4.33, 43.16], [2.25, 5.22, 43.74], [3.19, 4.56, 41.75], [5.38, 5.29, 41.63], [6.43, 4.54, 39.7], [0.03, 2.24, 39.76], [3.2, 4.55, 37.81], [5.38, 5.28, 37.8], [6.42, 4.55, 35.87], [2.16, 5.28, 35.87], [3.2, 4.55, 33.94], [5.38, 5.28, 33.94], [6.42, 4.55, 32.01], [0.01, 2.25, 32.01], [3.22, 4.57, 30.09], [5.41, 5.26, 30.04], [0.02, 4.58, 28.06], [0.11, 2.28, 28.18], [3.4, 4.38, 26.43], [5.49, 5.31, 26.06]], "largest_force_eV_per_A": 0.012}, "run_times": ["structure search with the learned potential PET-MAD and D3 (108 atoms): 253 s on 16 vCPUs (AMD EPYC).", "r²SCAN+rVV10 potentials and edges of a bulk crystal in our DFT code, 2 runs (2 to 12 atoms): 4 to 12 s each on 16 vCPUs (AMD EPYC, Intel Xeon).", "HSE06 band edges of a bulk crystal in our DFT code, 2 runs (2 to 12 atoms): 9 to 14 s each on 16 vCPUs (AMD EPYC, Intel Xeon).", "r²SCAN+rVV10 relaxation of a slab in our DFT code, 3 runs (48 to 108 atoms): 71 to 159 s each on 16 vCPUs (AMD EPYC, Intel Xeon).", "r²SCAN+rVV10 single point of a slab in our DFT code, 3 runs (48 to 108 atoms): 17 to 119 s each on 16 vCPUs (AMD EPYC, Intel Xeon)."]}